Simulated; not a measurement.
{"material": "R-3m CaCN₂(01-12) on P4/nmm CaHBr(001)", "family": "junctions of semiconductors and insulators", "design": {"substrate": "CaHBr", "film": "CaCN2", "fit": 1}, "method": "One abrupt interface between two stoichiometric slabs in vacuum, at 0 K, with the film strained to the substrate. Each crystal was relaxed beforehand in r²SCAN+rVV10 in VASP. The learned potential PET-MAD ranked its faces and endings, and with D3 chose the arrangement, and but for a ferromagnet set the film's thinning and inner displacements and each slab's far face, which DFT holds as they are. r²SCAN+rVV10 in our DFT code (PAW, 480 eV, dipole correction) relaxed up to 6 Å on each side of the interface, and the same atoms of each slab alone, for up to three pairs of endings. The values are those of the pair with the highest work of separation less what its two cuts cost in the potential. Band edges are those of the unstrained bulk crystals in HSE06, plus any spin–orbit shift from r²SCAN in VASP, lined up by the atoms' potentials in each slab's middle, and followed to the interface along any field there.", "check_against_measurements": {"summary": "The valence offsets were compared with published measurements on 103 pairs, whatever face was measured, and the conduction offsets on 40, many of them derived from measured gaps. They were 0.91 and 0.93 eV off (root mean square). Half of the valence offsets were within 0.38 eV, but 19 missed by over 1 eV, and the worst by 3.9 eV. Sorted afterwards, those with a face that is said to be made neutral by a partly filled plane, or with a warning of a field, did no better than predicting no change, and those with a gap of over 6 eV were about 1.2 eV off. The work and the dipole are unchecked. About a fifth of the library was added after this comparison: most of its magnets, ordered alloys and semimetals, every crystal of over 24 atoms, and those with Pr, Nd or a noble gas.", "properties": {"valence offset": {"bar": "missed, with a mean error in a change of 0.92 eV, against a bar of 0.35 and 1.76 for predicting no change", "least_change_taken_as_resolved": "0.95 eV"}, "conduction offset": {"bar": "missed, with a mean error in a change of 0.70 eV, against a bar of 0.35 and 1.42 for predicting no change", "least_change_taken_as_resolved": "0.95 eV"}}}, "known_limit": "Our DFT code often warns that a k-mesh, which is shifted off Γ, lacks the crystal's symmetry. For 107 bulk crystals with that warning, the HSE06 gaps were within 0.1 eV of VASP's. Its effect on the slabs is untested.", "warnings": ["Nothing tests whether the two crystals would react, or whether this interface could be grown. Other faces, endings or oxygen contents can give very different values."], "substrate": {"formula": "CaHBr", "space_group": "P4/nmm", "lattice_lengths_A": [3.84, 3.84, 7.88], "face": "(001)", "cells_in_the_ending": 1, "outer_planes_before_relaxing": "Br, Ca at 1.3 Å, H₂ at 2.6 Å", "hse06_gap_eV": 5.15, "spin_orbit_coupling_included": true, "bare_ionisation_energy_eV": 7.41, "bare_electron_affinity_eV": 2.26}, "film": {"formula": "CaCN2", "space_group": "R-3m", "lattice_lengths_A": [3.667, 3.667, 14.834], "face": "(01-12)", "cells_in_the_ending": 1, "outer_planes_before_relaxing": "N, CaC at 0.5 Å, N at 1.0 Å, N at 2.9 Å", "hse06_gap_eV": 4.85, "spin_orbit_coupling_included": false, "bare_ionisation_energy_eV": 5.42, "bare_electron_affinity_eV": 0.56}, "fit": "3 cells of CaCN₂(01-12) on 4 of CaHBr(001), with [01-1-1] along [110], in 59.0 Å² and 156 atoms; the film is strained by +1.0% and −1.3% in the plane and +0.1% along its normal", "values": {"valence_offset_eV": 2.02, "conduction_offset_eV": 1.72, "work_of_separation_J_per_m2": 0.23, "shortest_distance_across_A": 3.26, "interface_dipole_eV": 0.02, "alignment": "staggered (type II), with the lower conduction edge in CaHBr and the higher valence edge in CaCN₂"}, "standard_errors": {}, "definitions": {"valence_offset_eV": "The film's valence edge less the substrate's.", "conduction_offset_eV": "The film's conduction edge less the substrate's.", "work_of_separation_J_per_m2": "The energy to part the interface into two relaxed slabs, with the film still strained.", "shortest_distance_across_A": "The shortest distance between an atom of the substrate and one of the film.", "interface_dipole_eV": "How far joining raises the film's levels against the substrate's, from where a common vacuum level puts them."}, "search": ["the learned potential PET-MAD, with D3's dispersion, relaxed 32 placings, and has a work of separation of 0.24 J/m² for this one", "CaHBr ends, before relaxing and in one cell of its face, in Br, Ca at 1.3 Å, H₂ at 2.6 Å", "CaCN₂ ends, before relaxing and in one cell of its face, in N, CaC at 0.5 Å, N at 1.0 Å, N at 2.9 Å"], "other_endings": [], "bonding": "shortest distance across 3.26 Å (N–Br, the film's atom first); contacts within 1.17 times their covalent radii and 0.7 Å of both atoms' shortest: Ca–Br 3.4 per nm² at 3.41 Å", "structure": {"cell_A": [[3.84, 3.84, 0.0], [-7.681, 7.681, 0.0], [0.0, 0.0, 56.0]], "symbols": "Br Ca H H Ca Br Br Ca H H Ca Br Br Ca H H Ca Br Br Ca H H Ca Br Br Ca H H Ca Br Br Ca H H Ca Br Br Ca H H Ca Br Br Ca H H Ca Br Br Ca H H Ca Br Br Ca H H Ca Br Br Ca H H Ca Br Br Ca H H Ca Br N Ca C N N Ca C N N Ca C N N Ca C N N Ca C N N Ca C N N Ca C N N Ca C N N Ca C N N Ca C N N Ca C N N Ca C N N Ca C N N Ca C N N Ca C N N Ca C N N Ca C N N Ca C N N Ca C N N Ca C N N Ca C N", "substrate_atoms": 72, "positions_from_the_learned_potential_A": [[-1.92, 3.84, 6.94], [-3.84, 5.76, 8.3], [-3.84, 3.84, 9.58], [-1.93, 5.76, 9.58], [-1.93, 3.84, 10.88], [-3.84, 5.76, 12.18], [-1.92, 3.84, 14.85], [-3.84, 5.76, 16.16], [-3.84, 3.84, 17.45], [-1.92, 5.76, 17.45], [-1.92, 3.84, 18.74], [-3.84, 5.76, 20.06], [-1.92, 3.84, 22.73], [-3.84, 5.76, 24.02], [-3.85, 3.86, 25.32], [-1.94, 5.77, 25.32], [-1.92, 3.84, 26.57], [-3.82, 5.72, 28.0], [-1.92, 7.69, 6.94], [-3.84, 9.6, 8.3], [-3.84, 7.68, 9.58], [-1.93, 9.6, 9.58], [-1.93, 7.68, 10.88], [-3.84, 9.6, 12.18], [-1.92, 7.68, 14.85], [-3.84, 9.6, 16.16], [-3.84, 7.68, 17.45], [-1.92, 9.6, 17.45], [-1.92, 7.68, 18.74], [-3.84, 9.6, 20.06], [-1.92, 7.68, 22.73], [-3.84, 9.6, 24.05], [-3.84, 7.67, 25.34], [-5.75, 5.76, 25.34], [-1.92, 7.68, 26.64], [-3.83, 9.61, 27.9], [-5.76, 7.69, 6.94], [-0.0, 1.92, 8.3], [-0.0, 0.0, 9.58], [1.91, 1.92, 9.58], [-5.77, 7.68, 10.88], [0.0, 1.92, 12.18], [-5.76, 7.68, 14.85], [0.0, 1.92, 16.16], [0.0, 0.0, 17.45], [1.92, 1.92, 17.45], [-5.76, 7.68, 18.74], [0.0, 1.92, 20.06], [-5.76, 7.68, 22.73], [0.0, 1.92, 24.02], [0.0, 0.01, 25.34], [1.91, 1.92, 25.34], [-5.76, 7.68, 26.61], [-0.04, 1.93, 28.0], [1.92, 3.84, 6.94], [-0.0, 5.76, 8.3], [-0.0, 3.84, 9.58], [1.91, 5.76, 9.58], [1.91, 3.84, 10.88], [-0.0, 5.76, 12.18], [1.92, 3.84, 14.85], [-0.0, 5.76, 16.16], [0.0, 3.84, 17.45], [-1.92, 1.92, 17.45], [1.92, 3.84, 18.74], [-0.0, 5.76, 20.06], [1.92, 3.84, 22.73], [-0.0, 5.76, 24.05], [0.01, 3.82, 25.32], [-1.9, 1.91, 25.31], [1.92, 3.84, 26.64], [0.01, 5.77, 27.85], [-0.5, 5.35, 49.06], [1.83, 5.12, 48.63], [-1.32, 4.53, 48.71], [-2.16, 3.69, 48.34], [1.72, 5.01, 46.23], [-2.28, 3.56, 45.82], [0.91, 4.2, 45.78], [-2.45, 5.95, 45.32], [-2.52, 3.35, 43.37], [-0.08, 3.16, 42.88], [0.56, 6.36, 42.88], [-0.2, 5.53, 42.39], [-0.35, 2.96, 40.44], [-0.47, 5.33, 39.95], [-1.11, 2.13, 39.95], [-0.59, 7.7, 39.46], [-0.74, 5.14, 37.52], [1.7, 4.94, 37.03], [-1.5, 4.3, 37.03], [-2.26, 3.47, 36.54], [1.5, 4.71, 34.58], [-2.49, 3.26, 34.07], [0.7, 3.9, 34.12], [-2.68, 5.67, 33.68], [-2.62, 3.14, 31.55], [-0.22, 2.96, 31.26], [0.37, 6.13, 31.26], [-0.47, 5.29, 30.99], [-3.06, 7.91, 49.06], [-0.73, 7.68, 48.63], [-3.88, 7.09, 48.71], [-4.72, 6.25, 48.34], [-0.84, 7.57, 46.23], [-4.84, 6.12, 45.82], [-1.65, 6.76, 45.78], [-5.01, 8.51, 45.32], [-5.08, 5.91, 43.37], [-2.64, 5.72, 42.88], [-2.0, 8.92, 42.88], [-2.76, 8.09, 42.39], [-2.91, 5.52, 40.44], [-3.03, 7.89, 39.95], [-3.67, 4.69, 39.95], [-3.15, 10.26, 39.46], [-3.3, 7.7, 37.52], [-0.86, 7.5, 37.03], [-4.06, 6.86, 37.03], [-4.82, 6.03, 36.54], [-1.05, 7.27, 34.58], [-5.06, 5.82, 34.08], [-1.86, 6.47, 34.13], [-5.22, 8.22, 33.68], [-5.2, 5.72, 31.58], [-2.8, 5.54, 31.26], [-2.17, 8.71, 31.17], [-2.97, 7.88, 30.8], [2.06, 2.79, 49.06], [-3.29, 10.25, 48.63], [1.24, 1.97, 48.71], [0.4, 1.13, 48.34], [-3.4, 10.13, 46.23], [0.28, 1.0, 45.82], [-4.21, 9.32, 45.78], [0.11, 3.39, 45.32], [0.04, 0.79, 43.37], [-5.2, 8.28, 42.88], [3.12, 3.8, 42.88], [2.36, 2.97, 42.39], [-5.47, 8.08, 40.44], [2.09, 2.77, 39.95], [-6.23, 7.25, 39.95], [1.97, 5.14, 39.46], [1.82, 2.58, 37.52], [-3.42, 10.06, 37.03], [1.06, 1.74, 37.03], [0.3, 0.91, 36.54], [-3.61, 9.83, 34.59], [0.06, 0.7, 34.08], [-4.42, 9.03, 34.13], [-0.09, 3.08, 33.68], [-0.04, 0.56, 31.57], [-5.31, 8.13, 31.28], [2.95, 3.59, 31.17], [2.12, 2.79, 30.8]], "relaxed_positions_A": [[-1.92, 3.84, 6.94], [-3.84, 5.76, 8.3], [-3.84, 3.84, 9.58], [-1.93, 5.76, 9.58], [-1.93, 3.84, 10.88], [-3.84, 5.76, 12.18], [-1.92, 3.84, 14.85], [-3.84, 5.76, 16.16], [-3.84, 3.84, 17.45], [-1.92, 5.76, 17.45], [-1.92, 3.84, 18.74], [-3.84, 5.76, 20.06], [-1.92, 3.84, 22.73], [-3.84, 5.76, 24.02], [-3.85, 3.86, 25.31], [-1.94, 5.77, 25.32], [-1.92, 3.84, 26.58], [-3.83, 5.74, 28.01], [-1.92, 7.69, 6.94], [-3.84, 9.6, 8.3], [-3.84, 7.68, 9.58], [-1.93, 9.6, 9.58], [-1.93, 7.68, 10.88], [-3.84, 9.6, 12.18], [-1.92, 7.68, 14.85], [-3.84, 9.6, 16.16], [-3.84, 7.68, 17.45], [-1.92, 9.6, 17.45], [-1.92, 7.68, 18.74], [-3.84, 9.6, 20.06], [-1.92, 7.68, 22.73], [-3.84, 9.6, 24.05], [-3.84, 7.67, 25.33], [-5.75, 5.76, 25.33], [-1.92, 7.68, 26.63], [-3.84, 9.61, 27.91], [-5.76, 7.69, 6.94], [-0.0, 1.92, 8.3], [-0.0, 0.0, 9.58], [1.91, 1.92, 9.58], [-5.77, 7.68, 10.88], [0.0, 1.92, 12.18], [-5.76, 7.68, 14.85], [0.0, 1.92, 16.16], [0.0, 0.0, 17.45], [1.92, 1.92, 17.45], [-5.76, 7.68, 18.74], [0.0, 1.92, 20.06], [-5.76, 7.68, 22.73], [-0.0, 1.92, 24.02], [-0.0, 0.01, 25.33], [1.91, 1.92, 25.33], [-5.76, 7.68, 26.59], [-0.03, 1.93, 28.01], [1.92, 3.84, 6.94], [-0.0, 5.76, 8.3], [-0.0, 3.84, 9.58], [1.91, 5.76, 9.58], [1.91, 3.84, 10.88], [0.0, 5.76, 12.18], [1.92, 3.84, 14.85], [0.0, 5.76, 16.16], [0.0, 3.84, 17.45], [-1.92, 1.92, 17.45], [1.92, 3.84, 18.74], [0.0, 5.76, 20.06], [1.92, 3.84, 22.73], [0.0, 5.76, 24.06], [0.01, 3.82, 25.32], [-1.9, 1.91, 25.31], [1.92, 3.84, 26.63], [0.01, 5.77, 27.85], [-0.53, 5.32, 48.99], [1.8, 5.09, 48.57], [-1.35, 4.49, 48.65], [-2.19, 3.66, 48.27], [1.69, 4.97, 46.16], [-2.31, 3.53, 45.76], [0.88, 4.17, 45.71], [-2.48, 5.92, 45.26], [-2.55, 3.32, 43.3], [-0.11, 3.13, 42.81], [0.53, 6.33, 42.81], [-0.23, 5.49, 42.32], [-0.38, 2.93, 40.38], [-0.5, 5.3, 39.89], [-1.14, 2.1, 39.89], [-0.62, 7.67, 39.4], [-0.77, 5.1, 37.45], [1.67, 4.91, 36.96], [-1.53, 4.27, 36.96], [-2.29, 3.44, 36.47], [1.5, 4.7, 34.51], [-2.51, 3.25, 34.04], [0.69, 3.88, 34.09], [-2.69, 5.65, 33.66], [-2.6, 3.16, 31.52], [-0.21, 2.97, 31.25], [0.39, 6.14, 31.27], [-0.46, 5.3, 31.04], [-3.09, 7.88, 48.99], [-0.76, 7.65, 48.57], [-3.91, 7.05, 48.65], [-4.75, 6.22, 48.27], [-0.87, 7.53, 46.16], [-4.87, 6.09, 45.76], [-1.68, 6.73, 45.71], [-5.04, 8.48, 45.26], [-5.11, 5.88, 43.3], [-2.67, 5.69, 42.81], [-2.03, 8.89, 42.81], [-2.79, 8.05, 42.32], [-2.94, 5.49, 40.38], [-3.06, 7.86, 39.89], [-3.7, 4.66, 39.89], [-3.18, 10.23, 39.4], [-3.33, 7.66, 37.45], [-0.89, 7.47, 36.96], [-4.09, 6.83, 36.96], [-4.85, 6.0, 36.47], [-1.06, 7.26, 34.51], [-5.08, 5.81, 34.05], [-1.88, 6.45, 34.09], [-5.23, 8.2, 33.66], [-5.18, 5.75, 31.56], [-2.79, 5.55, 31.25], [-2.16, 8.73, 31.2], [-2.96, 7.88, 30.85], [2.03, 2.76, 48.99], [-3.32, 10.21, 48.57], [1.21, 1.93, 48.65], [0.37, 1.1, 48.27], [-3.43, 10.09, 46.16], [0.25, 0.97, 45.76], [-4.24, 9.29, 45.71], [0.08, 3.36, 45.26], [0.01, 0.76, 43.3], [-5.23, 8.25, 42.81], [3.09, 3.77, 42.81], [2.33, 2.93, 42.32], [-5.5, 8.05, 40.38], [2.06, 2.74, 39.89], [-6.26, 7.22, 39.89], [1.94, 5.11, 39.4], [1.79, 2.54, 37.45], [-3.45, 10.03, 36.96], [1.03, 1.71, 36.96], [0.27, 0.88, 36.47], [-3.62, 9.83, 34.53], [0.05, 0.69, 34.05], [-4.43, 9.02, 34.1], [-0.11, 3.06, 33.66], [-0.01, 0.57, 31.56], [-5.29, 8.15, 31.27], [2.97, 3.6, 31.2], [2.12, 2.8, 30.85]], "largest_force_eV_per_A": 0.021}, "run_times": ["structure search with the learned potential PET-MAD and D3 (156 atoms): 321 s on 16 vCPUs (AMD EPYC).", "r²SCAN+rVV10 potentials and edges of a bulk crystal in our DFT code, 2 runs (4 to 6 atoms): 5 s each on 16 vCPUs (AMD EPYC).", "HSE06 band edges of a bulk crystal in our DFT code, 2 runs (4 to 6 atoms): 5 to 8 s each on 16 vCPUs (AMD EPYC, Intel Xeon).", "r²SCAN+rVV10 relaxation of a slab in our DFT code, 3 runs (72 to 156 atoms): 26 to 317 s each on 16 vCPUs (AMD EPYC).", "r²SCAN+rVV10 single point of a slab in our DFT code, 3 runs (72 to 156 atoms): 24 to 160 s each on 16 vCPUs (AMD EPYC, Intel Xeon)."]}